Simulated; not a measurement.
{"formula": "CsRbAt2O6", "space_group": "Pm", "property": "orbital make-up of the electronic states", "method": {"name": "r²SCAN, with Löwdin's projections of the states", "program": "our DFT code", "known_error": "In our tests on 61 crystals, our DFT code and VASP agreed within 0.05 eV on a centre and 1 point on a share nine times in ten, but another choice of orbitals often changes a share by 10 to 60% of itself, and typically moves a centre by 0.1 eV, or by 0.3 for an early metal's d and 0.7 for a metal's p."}, "notes": ["Our DFT code projects the states on free atoms' orbitals, made orthogonal by Löwdin's method, and our own script averages over energy, so counts and shares are approximate.", "A shell's centre is the mean energy of the middle 80% of its filled states, over all its element's atoms, and its marks are the means around their 10% and 90% points. Its count includes its share of the bonds, so a formally empty shell has one too.", "What a shell has below the lowest energy that is counted, as in the 2s bands of N, O and F, is left out, so its count can be short.", "Energies are from the valence-band top, and states are counted down to −12 eV, or −17 for Cs 5p and Rb 4p. A shell may have gaps between its marks, so its centre is a mean and needn't be a level. Weight in a distant band can pull a mark far out, and the centre too.", "The shares of the highest filled and the lowest empty state are means over any states that are degenerate with them. Those within 0.3 eV can differ, since a flatter band nearby can outweigh that state.", "The rest of the states lies in shells that aren't named, such as most elements' outer s, or in no orbital, as between the atoms. Most metals' empty p shells aren't projected on, so their neighbours' counts and shares take in part of that weight.", "The empty d shell of Cs isn't projected on, so the other atoms' shares take in part of that weight.", "These states are calculated without spin–orbit coupling, which would split At 6p, Cs 5p and Rb 4p.", "The remaining notes are on the crystal's structure and ground state.", "Nearly all the compounds of At from which the hull is built are copies of like elements' compounds, so a missing competing phase is likelier than usual.", "Spin–orbit coupling, left out unless a result names it, is strong in At. In our r²SCAN tests it raised four astatides' formation energies by 0.2 eV per At atom, lowered KAtF₄'s by as much, and narrowed the astatides' gaps by up to 0.9 eV.", "The gap in r²SCAN is typically 20 to 30% too narrow, by our tests.", "With spin–orbit coupling a gap in r²SCAN is usually too narrow, so it needn't be nearer the real one than the gap without."], "values": {"filled_shells": {"Cs 5p": {"electrons_per_atom": 6.0, "centre_eV": -6.44, "lower_mark_eV": -6.7, "upper_mark_eV": -4.9}, "Rb 4p": {"electrons_per_atom": 6.0, "centre_eV": -9.15, "lower_mark_eV": -9.2, "upper_mark_eV": -9.1}, "At 6p": {"electrons_per_atom": 2.0, "centre_eV": -4.92, "lower_mark_eV": -6.5, "upper_mark_eV": -2.5}, "O 2p": {"electrons_per_atom": 5.0, "centre_eV": -2.09, "lower_mark_eV": -5.3, "upper_mark_eV": -1.0}}, "shares_within_0.3_eV_of_the_valence_band_top_percent": {"O 2p": 69, "At 6p": 15, "the rest": 15}, "shares_within_0.3_eV_of_the_conduction_band_bottom_percent": {"At 6p": 61, "O 2p": 24, "the rest": 15}, "shares_of_the_highest_filled_state_percent": {"O 2p": 64, "At 6p": 20, "the rest": 16}, "shares_of_the_lowest_empty_state_percent": {"At 6p": 64, "O 2p": 22, "the rest": 14}}, "structure": {"cell": {"a": 4.498, "b": 6.427, "c": 6.428, "beta": 90.2}, "sites": [["Cs", "1a", 0, 0, 0], ["Rb", "1b", -0.0016, 0.5, 0.5039], ["At", "1a", 0.5155, 0, 0.5132], ["At", "1b", 0.4831, 0.5, 0.0158], ["O", "1a", 0.9482, 0, 0.4903], ["O", "1b", 0.0508, 0.5, 0.988], ["O", "2c", 0.4948, 0.2286, 0.7118], ["O", "2c", 0.5034, 0.277, 0.2197]], "relaxed_in": "r²SCAN", "starting_structure": "a guess, made by putting other elements into another crystal's structure, with its cell estimated from like compounds, by learned potentials and a fit to DFT's volumes"}, "ground_state": {"method": "r²SCAN", "program": "our DFT code", "energy_above_hull_meV_per_atom": 4, "magnetic_order": "none"}, "notes_on_the_results": {"notes": ["The highest energy at which Cs 5p holds most of the states is −6.34 eV, with no empty range between that and the next filled states. The highest energy at which Rb 4p holds most of the states is −9.04 eV, and the next band begins 2.10 eV above that."]}, "run_times": {"this_property": ["Our DFT code, r²SCAN single point with density of states (10 atoms, 96 k-points, 1,053-point k-mesh for the density of states): 58 s on 16 vCPUs (Intel Xeon)."]}}